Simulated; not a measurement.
{"reaction": "CH3CH2OH + Si(O)(OSiH3)2 → Si(OH)(OSiH3)2(OCH2CH3)", "site": "Si(O)(OSiH3)2 stands for a silanone, which is an Si=O. The surface is silica.", "what": "Addition across Si=O. It breaks H–O, and makes H–O and Si–O.", "about": "In area-selective deposition, unwanted growth often starts at a few sites or flaws of the surface that should stay bare. This is one first reaction at such a site, of a precursor, a fragment of one, an inhibitor, a co-reactant or a by-product. The second reactant is a small molecule that stands for one site of a surface, and its other groups only cap the bonds that would go on into the solid. It's free in the gas, so it lacks the solid's stiffness, crowding and neighbouring sites, and a cap that bends round and binds can set a value or a trend. Each molecule is taken as a monomer, though some dimerise, as many of Al's do. The entropies and rates are those of two free molecules, so they don't give a chance of sticking to a surface. The reaction was listed by rule, so the same pair may react faster in another way, and its molecules may never have been made. A complex may be held by a cap, and needn't be the lowest. Formulas show which atoms were joined at the start, and no multiple bonds.", "method": {"program": "PySCF 2.15.1, in Gaussian basis sets with density fitting. Elements beyond Kr have scalar-relativistic core potentials, and lighter ones no relativity.", "search": "The learned potential OrbMol-v2 searched each molecule's shapes, conformers and spins. It sought the path from random guesses with the bonds half made, and by drawing the free molecules together, and followed each saddle down on both sides. Isomers of one complex are taken to interconvert freely.", "structures": "The lowest few forms of each molecule and the lowest path's saddles were relaxed in ωB97X-D3(BJ), in def2-TZVP with def2-SVP on C and H. So were that path's intermediates, and the reactants' complex and the deepest one where the potential binds them by over 34 kJ/mol, in one whole spin. That functional also gave the harmonic vibrations (by finite differences), the dipoles, the Mayer bond orders and the Hirshfeld charges, whose free atoms are spherical, spin-restricted Hartree–Fock ones.", "energies": "Single points on those structures in def2-TZVPD, with no counterpoise correction. ωB97M-V is the main method, and each molecule has the spin that is lowest in it. Open shells are unrestricted, and so is a singlet saddle, pair's complex or molecule with a partly filled d shell, where ωB97X-D3(BJ) finds that lower. Those states were tested for stability only in that functional, from which the others start. The d⁰ molecules of Cr, Ru and Os were tested too, unless a doubt says otherwise, but are taken as open shells only where all four functionals prefer that by 8 kJ/mol or more, since exact exchange favours it. Other singlet molecules are restricted and untested. r²SCAN has no exact exchange, and usually puts barriers too low. Spin–orbit coupling is left out, but for the levels of free O, OH and halogen atoms, which are from separate first-order PBE0 runs in our DFT code.", "CCSD(T)": "On restricted Hartree–Fock orbitals with a frozen core, in def2-TZVPP, plus MP2's change on going to def2-QZVPP. It isn't extrapolated to a complete basis. Transition metals' outer s and p shells, and the d shells of Ga to Br and In to I, are correlated in these valence bases with no counterpoise correction, which overbinds their saddles and complexes (by up to 26 kJ/mol, or 39%, in a few tests in MP2).", "thermal_terms": "Ideal gases at 1 bar, of rigid rotors with unscaled harmonic vibrations, each in one conformer. The entropy of modes under about 100 cm⁻¹ is damped by Grimme's formula. All the methods share these terms.", "rates": "Transition-state theory from the free reactants over each saddle, with Eckart's tunnelling. That is in series with their meeting, as hard spheres 5 Å across, and with the products' parting, by detailed balance with such a meeting (or for a single product, with its falling apart at kT/h). They're forward rates, in the limit of high pressure, with any complex in a steady state. An error of 10 kJ/mol changes one eightfold at 300 °C. The shared entropies' error can be tenfold too, and isn't in the spread."}, "known_errors": ["Against measurements on small molecules, ωB97M-V missed three of our five marks. Its reaction enthalpies are off by 7 kJ/mol on average (8%) in 27 cases with no transition metal, which passed, and by 20 (24%) in 14 with one, which missed. Its 16 rates of abstraction are off threefold on average, which passed. Its 12 other rates are off twentyfold, and their changes between like cases by 106%, which missed. The worst are its only two of transition metals: Ti(NMe2)4 with NH3 is ten million times too slow, for no known reason, and Fe(CO)4 with H2, which changes spin, 20,000 times too fast. Its 20 activation energies are off by 7 kJ/mol (42%), which missed. In that order CCSD(T), which lacks that Ti case, is off by 6%, 16%, elevenfold, eightfold and 21%. Four more cases have no calculated rate. Nearly all the rates are of silanes and germanes, and none is of Mo, W, Ru, Rh or Ir, nor of an exchange between centres, a silylation, an addition to an oxo or a transfer of O.", "In 47 random cases with a rate, most of them small, a separate search from other random starts gave one over ten times higher in 1 (2%), by 300,000 times, and over ten times lower in 2.", "DFT refines only the potential's lowest saddle for a stage, unless that fails. ", "No site's model was checked against a measurement on a surface. So a small difference between two sites may be chance."], "molecules": {"CH3CH2OH": {"spin": "singlet", "reacting_bonds": ["H–O 0.96 Å, order 0.98"], "dipole_D": 1.66, "symmetry_number": 1}, "Si(O)(OSiH3)2": {"spin": "singlet", "dipole_D": 2.97, "symmetry_number": 2}, "Si(OH)(OSiH3)2(OCH2CH3)": {"spin": "singlet", "reacting_bonds": ["H–O 0.96 Å, order 0.93", "Si–O 1.63 Å, order 1.24"], "charges_e": ["Si +0.59"], "dipole_D": 1.54, "symmetry_number": 1}}, "the_parted_bond_in_the_product": "H–O 2.74 Å, order 0.00", "reaction_enthalpy_at_298_K_kJ_mol": {"ωB97M-V": -305.1, "PW6B95-D3(BJ)": -300.2, "PBE0-D3(BJ)": -304.3, "r²SCAN-D4": -302.7, "CCSD(T)": -304.6, "range": "4.9 kJ/mol, 2% of their mean size", "signs": "agree"}, "of_which_zero_point_kJ_mol": 6.1, "reaction_entropy_at_298_K_J_mol_K": -160.4, "ωB97M-V_reaction_free_energy_at_1_bar_kJ_mol": {"100 °C": -244.6, "200 °C": -227.8, "300 °C": -211.0, "400 °C": -194.4}, "paths": [{"whole_spin": "singlet", "tries": 88, "path": "The lowest found. A lower one may exist.", "stages": [{"no_barrier": "On the potential the free reactants can fall together into the product with no barrier. ωB97X-D3(BJ) single points at 20 places on that approach, from +2 to -315 kJ/mol over those molecules in their lowest spins, show none over 4 kJ/mol, though one between two of them wouldn't show, and that functional and basis tend to bind more than ωB97M-V does."}], "lowest_complexes_found": [{"what": "the reactants' complex", "enthalpy_over_the_free_reactants_at_298_K_kJ_mol": {"ωB97M-V": -116.0, "PW6B95-D3(BJ)": -111.4, "PBE0-D3(BJ)": -113.9, "r²SCAN-D4": -116.0, "range": "4.6 kJ/mol, 4% of their mean size", "signs": "agree"}, "entropy_at_298_K_J_mol_K": -173.2, "parting": ["H–O 0.97 Å, order 0.90"], "forming": ["H–O 2.37 Å, order 0.03", "Si–O 1.88 Å, order 0.61"], "charge_on_the_first_reactants_atoms_e": 0.39}]}], "rates": {"no_saddle": "The methods enter only by the reaction's free energy, so their agreement says nothing of the rate's error.", "°C": [100, 200, 300, 400], "log10_rate_constant_cm3_per_molecule_and_s": {"hard spheres": [-9.4, -9.4, -9.3, -9.3]}, "ωB97M-V_log10_chance_per_collision": [0.0, 0.0, 0.0, 0.0], "ωB97M-V_limited_at_300_°C_by": "the reactants' meeting, so this is only a ceiling, and the need to line up can make the real rate far lower"}, "run_times": ["search over shapes, conformers and spins, with the learned potential OrbMol-v2, 3 runs (9 to 21 atoms): 20 to 81 s each on 4 vCPUs (AMD EPYC, Intel Xeon).", "ωB97X-D3(BJ) relaxations and vibrations, and single points in four functionals, in PySCF (9 atoms): 112 s on 4 vCPUs (Intel Xeon).", "ωB97X-D3(BJ) relaxations and vibrations, and single points in four functionals, in PySCF (12 atoms): 532 s on 8 vCPUs (AMD EPYC).", "ωB97X-D3(BJ) relaxations and vibrations, and single points in four functionals, in PySCF (21 atoms): 1,397 s on 16 vCPUs (AMD EPYC).", "search for a reaction's path, with the learned potential OrbMol-v2 (21 atoms): 373 s on 16 vCPUs (AMD EPYC).", "ωB97X-D3(BJ) single points along a path, in PySCF (21 atoms): 325 s on 16 vCPUs (AMD EPYC).", "ωB97X-D3(BJ) relaxation of a complex, its vibrations, and single points in four functionals, in PySCF (21 atoms): 1,005 s on 16 vCPUs (AMD EPYC).", "CCSD(T) in a triple-zeta basis, and MP2 in that and a quadruple-zeta one, in PySCF (9 atoms): 73 s on 4 vCPUs (Intel Xeon).", "CCSD(T) in a triple-zeta basis, and MP2 in that and a quadruple-zeta one, in PySCF (12 atoms): 956 s on 16 vCPUs (AMD EPYC).", "CCSD(T) in a triple-zeta basis, and MP2 in that and a quadruple-zeta one, in PySCF (21 atoms): 5,189 s on 32 vCPUs (Intel Xeon)."]}